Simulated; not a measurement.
{"formula": "VTe4At", "space_group": "P-1", "property": "Bader charges", "method": {"name": "r²SCAN+rVV10, with Bader's analysis of the density", "program": "our DFT code", "known_error": "In our tests on over 100 crystals, our DFT code's and VASP's mean charges of an element differed by 0.01 e in the median, and by about 0.3 e at most, in perchlorates, where our DFT code's match a calculation with all the electrons."}, "notes": ["Sites are numbered by element in the order of the structure's list, and are given only where an element's atoms differ by 0.05 e or more.", "A Bader charge is not an oxidation state: in a salt it's usually smaller, and in an alloy it also counts how the atoms share the space.", "Our own script averages the atoms' charges, and gives any maximum of the density on a bond between two like atoms of a non-metal or metalloid to those atoms.", "The values leave out spin–orbit coupling.", "The remaining notes are on the crystal's structure and ground state.", "Nearly all the compounds of At from which the hull is built are copies of like elements' compounds, so a missing competing phase is likelier than usual.", "Spin–orbit coupling, left out unless a result names it, is strong in At. In our r²SCAN tests it raised four astatides' formation energies by 0.2 eV per At atom, lowered KAtF₄'s by as much, and narrowed the astatides' gaps by up to 0.9 eV.", "The ground state's band edges weren't searched for again with spin–orbit coupling, so its gap with that may be too wide. The ground state's two gaps alone don't show whether spin–orbit coupling has inverted the bands.", "Without a U, the gap in r²SCAN+rVV10 of a compound with moments on an open d shell can be several times too narrow.", "With spin–orbit coupling a gap in r²SCAN+rVV10 is usually too narrow, unless the bands are inverted, so it needn't be nearer the real one than the gap without.", "r²SCAN+rVV10 can choose the wrong magnetic order, or give one to a crystal that really has none."], "caution": "The crystal's structure or ground state is in some doubt; see the notes after the results.", "values": {"mean_charges_e": {"V": 1.14, "Te": -0.2, "At": -0.34}, "charges_of_unlike_sites_e": {"Te1": -0.16, "Te2": -0.12, "Te3": -0.21, "Te4": -0.31}, "mean_basin_volumes_Å3": {"V": 11.0, "Te": 35.6, "At": 46.4}}, "structure": {"cell": {"a": 7.011, "b": 7.86, "c": 8.415, "alpha": 111.15, "beta": 100.38, "gamma": 104.32}, "sites": [["V", "2i", 0.2806, 0.0033, 0.4983], ["Te", "2i", 0.0163, 0.9033, 0.7028], ["Te", "2i", 0.1157, 0.2985, 0.6553], ["Te", "2i", 0.399, 0.8671, 0.1969], ["Te", "2i", 0.4373, 0.7425, 0.5678], ["At", "2i", 0.2374, 0.3876, 0.0932]], "relaxed_in": "r²SCAN+rVV10", "starting_structure": "a guess, made by putting other elements into another crystal's structure, with its cell estimated from like compounds, by learned potentials and a fit to DFT's volumes"}, "ground_state": {"method": "r²SCAN+rVV10", "program": "our DFT code", "energy_above_hull_meV_per_atom": 56, "magnetic_order": "antiferromagnetic"}, "notes_on_the_results": {"notes": ["The remaining notes are on the crystal's structure and ground state.", "The crystal's relaxation moved far from the starting structure."]}, "run_times": {"this_property": ["Our DFT code, r²SCAN+rVV10 single point with Bader charges (24 atoms, 56 k-points, spin-polarised): 7.9 min on 16 vCPUs (Intel Xeon)."]}}